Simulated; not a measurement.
{"material": "amorphous Si₆₀Sr₄₀ oxynitride with 28% N", "family": "silicate, aluminate and oxynitride glasses", "design": {"Al": 0, "Mg": 0, "Sr": 40, "La": 0, "Y": 0, "Sc": 0, "Ta": 0, "Ti": 0, "nitrogen": 28}, "nominal_atomic_percent": {"Si": 24.96, "Sr": 16.64, "O": 42.04, "N": 16.35}, "method": "One small cell of this glass, which a learned potential quenched from the melt. r²SCAN in the DFT code relaxed the atoms without spin, in a cell whose volume the potential had set, and HSE06 was run on the result. A gap lies between a cell's highest filled and lowest empty levels at Γ, so tail and defect states count. The formation energy is from the elements' crystals and O₂ and N₂ molecules, with no correction. The quench is many orders of magnitude faster than any real melt's, and the glass has no hydrogen or pores, so a deposited film may be denser or lighter. This composition may crystallise, unmix or lose nitrogen when it is really melted.", "check_against_measurements": "None of these values has been checked against measurements.", "atoms_in_the_cell": {"N": 12, "O": 33, "Si": 19, "Sr": 13}, "shows_crystalline_order": false, "formation_energy_ev_per_atom": -2.589, "r2scan_gap_ev": 3.517, "hse06_gap_ev": 4.378, "relaxation": {"converged": true, "steps": 7, "energy_change_ev": -0.133, "largest_force_left_ev_per_angstrom": 0.049}, "structure_from_the_learned_potential": {"cubic_cell_side_angstrom": 10.391, "positions_angstrom": {"N": [[0.4, 6.441, 1.018], [8.871, 2.887, 2.06], [5.273, 2.173, 1.681], [9.27, 3.456, 4.435], [5.571, 0.726, 9.607], [7.279, 2.852, 10.149], [0.653, 1.416, 3.143], [10.034, 6.498, 3.628], [2.948, 3.629, 9.414], [3.619, 1.408, 7.583], [1.037, 4.174, 2.734], [8.668, 9.077, 2.817]], "O": [[0.816, 9.017, 3.525], [7.807, 6.46, 0.835], [2.259, 0.983, 9.967], [2.819, 4.696, 6.807], [6.073, 2.634, 7.629], [1.609, 8.527, 10.041], [1.971, 0.227, 5.326], [9.353, 8.519, 5.463], [6.105, 0.144, 7.003], [7.632, 1.205, 3.781], [9.708, 0.065, 8.266], [3.496, 8.023, 7.137], [4.504, 6.227, 4.422], [5.017, 8.045, 9.492], [2.912, 10.376, 2.833], [9.878, 1.958, 10.162], [7.313, 4.795, 8.198], [9.738, 7.074, 9.369], [9.353, 4.511, 10.237], [6.166, 7.324, 7.266], [4.298, 4.49, 2.412], [6.567, 3.657, 3.626], [10.38, 5.392, 6.049], [4.767, 6.94, 1.827], [4.248, 2.582, 4.283], [4.349, 5.82, 8.444], [8.727, 2.462, 7.831], [1.78, 6.08, 8.907], [2.365, 6.438, 2.939], [6.029, 9.543, 3.192], [1.041, 2.098, 7.949], [7.852, 5.688, 5.069], [7.354, 0.424, 1.174]], "Si": [[2.907, 4.959, 8.404], [1.571, 0.117, 3.748], [3.976, 6.06, 2.916], [8.837, 3.083, 0.418], [0.858, 5.831, 2.546], [5.256, 1.176, 7.999], [7.425, 10.217, 2.743], [7.359, 3.227, 8.447], [4.728, 7.429, 8.017], [6.259, 1.576, 0.477], [9.255, 6.085, 0.288], [9.394, 5.221, 4.776], [10.349, 2.952, 3.074], [7.961, 2.823, 3.49], [9.971, 1.633, 8.546], [5.094, 3.126, 3.022], [0.986, 7.068, 9.916], [9.744, 8.301, 3.893], [2.623, 2.089, 8.797]], "Sr": [[6.904, 7.117, 3.19], [4.522, 0.141, 4.889], [2.103, 6.644, 5.571], [7.045, 9.22, 9.151], [1.942, 9.787, 7.818], [5.693, 5.348, 0.059], [0.1, 10.089, 1.027], [3.998, 9.315, 0.903], [8.573, 6.676, 7.19], [2.659, 2.534, 1.459], [8.377, 0.307, 6.046], [5.621, 4.89, 6.183], [2.049, 2.756, 5.613]]}}, "structure_relaxed_by_dft": {"cubic_cell_side_angstrom": 10.391, "positions_angstrom": {"N": [[0.407, 6.388, 1.04], [8.903, 2.823, 2.056], [5.258, 2.144, 1.66], [9.203, 3.476, 4.419], [5.576, 0.75, 9.567], [7.297, 2.846, 10.14], [0.639, 1.411, 3.269], [10.02, 6.487, 3.662], [2.985, 3.636, 9.413], [3.639, 1.427, 7.554], [1.037, 4.147, 2.798], [8.652, 9.096, 2.883]], "O": [[0.81, 8.993, 3.54], [7.815, 6.348, 0.89], [2.326, 0.985, 9.97], [2.83, 4.731, 6.808], [6.085, 2.696, 7.647], [1.526, 8.543, 10.057], [2.014, 0.164, 5.345], [9.399, 8.514, 5.5], [6.143, 0.207, 6.964], [7.544, 1.218, 3.753], [9.711, 0.086, 8.201], [3.5, 7.999, 7.088], [4.525, 6.223, 4.39], [4.928, 8.189, 9.436], [2.848, 10.389, 2.794], [9.896, 1.909, 10.155], [7.338, 4.831, 8.22], [9.719, 7.011, 9.394], [9.412, 4.456, 10.255], [6.173, 7.378, 7.302], [4.246, 4.459, 2.399], [6.556, 3.71, 3.531], [10.336, 5.38, 6.071], [4.748, 6.902, 1.795], [4.261, 2.562, 4.258], [4.372, 5.842, 8.466], [8.759, 2.494, 7.833], [1.803, 6.118, 8.913], [2.359, 6.416, 2.952], [5.989, 9.525, 3.13], [1.071, 2.088, 7.96], [7.825, 5.735, 5.094], [7.348, 0.4, 1.151]], "Si": [[2.919, 4.978, 8.411], [1.569, 0.088, 3.787], [3.963, 6.035, 2.9], [8.855, 3.04, 0.418], [0.844, 5.805, 2.586], [5.279, 1.227, 7.96], [7.392, 10.207, 2.723], [7.395, 3.261, 8.444], [4.713, 7.456, 8.017], [6.26, 1.573, 0.453], [9.26, 6.022, 0.312], [9.347, 5.223, 4.813], [10.335, 2.935, 3.13], [7.924, 2.828, 3.447], [9.993, 1.637, 8.53], [5.087, 3.118, 2.992], [0.969, 7.054, 9.946], [9.745, 8.281, 3.923], [2.654, 2.096, 8.799]], "Sr": [[6.874, 7.1, 3.18], [4.538, 0.12, 4.89], [2.068, 6.661, 5.558], [7.009, 9.266, 9.022], [1.983, 9.776, 7.823], [5.676, 5.259, 0.08], [0.111, 10.111, 1.093], [4.021, 9.374, 0.93], [8.582, 6.688, 7.203], [2.624, 2.546, 1.46], [8.483, 0.377, 5.958], [5.627, 4.941, 6.199], [2.119, 2.744, 5.632]]}}, "run_times": ["a learned potential's quench at 7 K/ps in LAMMPS, 4 melts to a run, 4 runs (401 to 404 atoms): 3,618 to 4,877 s each on 4 vCPUs (AMD EPYC).", "a learned potential's quench of 6 small cells in LAMMPS (84 atoms): 169 s on 4 vCPUs (Intel Xeon).", "r²SCAN relaxation, 6 runs (77 to 84 atoms): 27 to 101 s each on 16 vCPUs (AMD EPYC, Intel Xeon).", "r²SCAN single point, 6 runs (77 to 84 atoms): 6 to 11 s each on 16 vCPUs (AMD EPYC).", "HSE06 single point, 6 runs (77 to 84 atoms): 13 to 27 s each on 16 vCPUs (AMD EPYC)."]}